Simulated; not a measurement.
{"formula": "CuGaTiSe3", "space_group": "Cmcm", "property": "Bader charges", "method": {"name": "r²SCAN, with Bader's analysis of the density", "program": "our DFT code", "known_error": "In our tests on over 100 crystals, our DFT code's and VASP's mean charges of an element differed by 0.01 e in the median, and by about 0.3 e at most, in perchlorates, where our DFT code's match a calculation with all the electrons."}, "notes": ["A Bader charge is not an oxidation state: in a salt it's usually smaller, and in an alloy it also counts how the atoms share the space.", "Our own script averages the atoms' charges, and gives any maximum of the density on a bond between two like atoms of a non-metal or metalloid to those atoms.", "Electrons between the atoms, as in an electride, count as an atom's unless the density has a maximum there.", "The remaining notes are on the crystal's structure and ground state.", "r²SCAN puts Cu's and Ag's filled d levels too high, so such a compound's gap is typically 0.6 to 1.1 eV too narrow, and can close."], "values": {"mean_charges_e": {"Cu": 0.34, "Ga": 0.64, "Ti": 1.69, "Se": -0.89}, "mean_basin_volumes_Å3": {"Ga": 20.1, "Cu": 12.5, "Ti": 10.1, "Se": 26.5}}, "structure": {"cell": {"a": 3.686, "b": 13.524, "c": 9.799}, "sites": [["Ga", "4c", 0, 0.242, 0.25], ["Cu", "4c", 0, 0.5349, 0.25], ["Ti", "4a", 0, 0, 0], ["Se", "4c", 0, 0.923, 0.25], ["Se", "8f", 0, 0.3685, 0.5495]], "relaxed_in": "r²SCAN", "starting_structure": "a guess, made by putting other elements into a known structure and scaling its cell"}, "ground_state": {"method": "r²SCAN", "program": "our DFT code", "energy_above_hull_meV_per_atom": 168, "magnetic_order": "none"}, "run_times": {"this_property": ["Our DFT code, r²SCAN single point with Bader charges (12 atoms, 432 k-points): 22 s on 16 vCPUs (AMD EPYC)."]}}